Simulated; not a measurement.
{"series": "The 180° wall on (10-10), the zigzag inversion boundary IDB*, in AlN alloyed with Y, in arrangement 1", "what_changes": "the share of its Al that is replaced", "about": "These values are gathered from the members' own records, and the series may have further members that aren't given here. A pair of members is compared in the methods that have both. The methods disagree on it if two put it in opposite orders, each by more than any stated margin, and it's otherwise too close to tell if one is within that margin. Signs are counted likewise. A percentage is null where the mean size is within the margin. Agreement between methods doesn't show that they're right.", "quantities": [{"quantity": "the wall's energy, in mJ/m²", "methods_and_checks": ["Plane-wave PAW DFT at 0 K in the DFT code. The structures are r²SCAN+rVV10's, and the other methods are single points on those, scaled to their own lattices. No directly measured wall energy was found to check these against."], "members": [{"member": "8.3%", "r²SCAN+rVV10": 185.0, "r²SCAN": 175.0, "PBEsol": 181.0, "LDA": 191.0, "HSE06": 175.0}, {"member": "16.7%", "r²SCAN+rVV10": 187.0, "r²SCAN": 177.0, "PBEsol": 177.0, "LDA": 188.0, "HSE06": 174.0}, {"member": "25.0%", "r²SCAN+rVV10": 113.0, "r²SCAN": 106.0, "PBEsol": 104.0, "LDA": 111.0, "HSE06": 101.0}, {"member": "33.3%", "r²SCAN+rVV10": 131.0, "r²SCAN": 124.0, "PBEsol": 119.0, "LDA": 127.0, "HSE06": 119.0}, {"member": "41.7%", "note": "As those two cells relaxed, 1 of their 108 rows moved by over a third of a reversal, so the walls aren't all flat.", "r²SCAN+rVV10": 98.0, "r²SCAN": 92.0, "PBEsol": 88.0, "LDA": 93.0, "HSE06": 87.0}], "agreement": {"margin": 10.0, "all methods": {"on_each_member's_sign": {"agree": 5, "disagree": 0}, "on_each_pair's_order": {"agree": 9, "disagree": 0, "too_close_to_tell": 1}}, "r²SCAN against r²SCAN+rVV10": {"on_each_member's_sign": {"agree": 5, "disagree": 0}, "on_each_pair's_order": {"agree": 9, "disagree": 0, "too_close_to_tell": 1}, "mean_difference": -8.0, "mean_absolute_difference_as_percent_of_the_mean_size": 5.6, "mean_absolute_difference_in_changes_between_members_as_percent_of_their_mean_size": 4.4}, "PBEsol against r²SCAN+rVV10": {"on_each_member's_sign": {"agree": 5, "disagree": 0}, "on_each_pair's_order": {"agree": 9, "disagree": 0, "too_close_to_tell": 1}, "mean_difference": -9.0, "mean_absolute_difference_as_percent_of_the_mean_size": 6.3, "mean_absolute_difference_in_changes_between_members_as_percent_of_their_mean_size": 6.8}, "LDA against r²SCAN+rVV10": {"on_each_member's_sign": {"agree": 5, "disagree": 0}, "on_each_pair's_order": {"agree": 9, "disagree": 0, "too_close_to_tell": 1}, "mean_difference": -0.8, "mean_absolute_difference_as_percent_of_the_mean_size": 2.5, "mean_absolute_difference_in_changes_between_members_as_percent_of_their_mean_size": 10.8}, "HSE06 against r²SCAN+rVV10": {"on_each_member's_sign": {"agree": 5, "disagree": 0}, "on_each_pair's_order": {"agree": 9, "disagree": 0, "too_close_to_tell": 1}, "mean_difference": -11.6, "mean_absolute_difference_as_percent_of_the_mean_size": 8.1, "mean_absolute_difference_in_changes_between_members_as_percent_of_their_mean_size": 2.8}}}, {"quantity": "the mean barrier to one step of the wall, in mJ/m²", "methods_and_checks": ["Plane-wave PAW DFT at 0 K in the DFT code. The structures are r²SCAN+rVV10's, and the other methods are single points on those, scaled to their own lattices. These barriers are for a periodic cell, and none has been checked against a measurement. In AlN eight defects' effects on one changed by 100% of their mean size, on average, in a cell of twice the area. The wall was held flat, so that all the rows of atoms in one plane reverse together. A wall that moves row by row meets lower barriers."], "members": [{"member": "8.3%", "r²SCAN+rVV10": 530.0, "r²SCAN": 529.0, "PBEsol": 481.0, "LDA": 505.0, "HSE06": 524.0}, {"member": "16.7%", "r²SCAN+rVV10": 491.0, "r²SCAN": 490.0, "PBEsol": 444.0, "LDA": 467.0, "HSE06": 486.0}, {"member": "25.0%", "r²SCAN+rVV10": 413.0, "r²SCAN": 412.0, "PBEsol": 371.0, "LDA": 391.0, "HSE06": 406.0}, {"member": "33.3%", "r²SCAN+rVV10": 358.0, "r²SCAN": 357.0, "PBEsol": 322.0, "LDA": 338.0, "HSE06": 350.0}, {"member": "41.7%", "note": "As those two cells relaxed, 1 of their 108 rows moved by over a third of a reversal, so the walls aren't all flat.", "r²SCAN+rVV10": 251.0, "r²SCAN": 250.0, "PBEsol": 228.0, "LDA": 240.0, "HSE06": 246.0}], "agreement": {"margin": 10.0, "all methods": {"on_each_member's_sign": {"agree": 5, "disagree": 0}, "on_each_pair's_order": {"agree": 10, "disagree": 0}}, "r²SCAN against r²SCAN+rVV10": {"on_each_member's_sign": {"agree": 5, "disagree": 0}, "on_each_pair's_order": {"agree": 10, "disagree": 0}, "mean_difference": -1.0, "mean_absolute_difference_as_percent_of_the_mean_size": 0.2, "mean_absolute_difference_in_changes_between_members_as_percent_of_their_mean_size": 0.0}, "PBEsol against r²SCAN+rVV10": {"on_each_member's_sign": {"agree": 5, "disagree": 0}, "on_each_pair's_order": {"agree": 10, "disagree": 0}, "mean_difference": -39.4, "mean_absolute_difference_as_percent_of_the_mean_size": 9.6, "mean_absolute_difference_in_changes_between_members_as_percent_of_their_mean_size": 9.1}, "LDA against r²SCAN+rVV10": {"on_each_member's_sign": {"agree": 5, "disagree": 0}, "on_each_pair's_order": {"agree": 10, "disagree": 0}, "mean_difference": -20.4, "mean_absolute_difference_as_percent_of_the_mean_size": 5.0, "mean_absolute_difference_in_changes_between_members_as_percent_of_their_mean_size": 4.6}, "HSE06 against r²SCAN+rVV10": {"on_each_member's_sign": {"agree": 5, "disagree": 0}, "on_each_pair's_order": {"agree": 10, "disagree": 0}, "mean_difference": -6.2, "mean_absolute_difference_as_percent_of_the_mean_size": 1.5, "mean_absolute_difference_in_changes_between_members_as_percent_of_their_mean_size": 1.2}}}]}